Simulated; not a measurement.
{"formula": "K2LuIO6", "space_group": "Fm-3m", "property": "Bader charges", "method": {"name": "r²SCAN, with Bader's analysis of the density", "program": "our DFT code", "known_error": "In our tests on over 100 crystals, our DFT code's and VASP's mean charges of an element differed by 0.01 e in the median, and by about 0.3 e at most, in perchlorates, where our DFT code's match a calculation with all the electrons."}, "notes": ["A Bader charge is not an oxidation state: in a salt it's usually smaller, and in an alloy it also counts how the atoms share the space.", "Our own script averages the atoms' charges, and gives any maximum of the density on a bond between two like atoms of a non-metal or metalloid to those atoms.", "The values leave out spin–orbit coupling.", "The remaining notes are on the crystal's structure and ground state.", "The gap in r²SCAN is typically 20 to 30% too narrow, by our tests."], "structure": {"cell": {"a": 8.143}, "sites": [["K", "8c", 0.25, 0.25, 0.25], ["Lu", "4a", 0, 0, 0], ["I", "4b", 0.5, 0.5, 0.5], ["O", "24e", 0.2693, 0, 0]], "relaxed_in": "r²SCAN", "starting_structure": "a guess, made by putting other elements into another crystal's structure, and relaxing or resizing it with learned potentials"}, "values": {"mean_charges_e": {"K": 0.84, "Lu": 2.26, "I": 3.73, "O": -1.28}, "mean_basin_volumes_Å3": {"K": 16.4, "Lu": 11.7, "I": 8.1, "O": 13.7}}, "ground_state": {"method": "r²SCAN", "program": "our DFT code", "energy_above_hull_meV_per_atom": 0, "magnetic_order": "none"}, "run_times": {"this_property": ["Our DFT code, r²SCAN single point with Bader charges (10 atoms, 7×7×7 k-mesh): 11 s on 4 vCPUs (Intel Xeon)."]}}